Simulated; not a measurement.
{"formula": "Y2ZrSe5", "space_group": "Pnma", "property": "orbital make-up of the electronic states", "method": {"name": "r²SCAN, with Löwdin's projections of the states", "program": "our DFT code", "known_error": "In our tests on 61 crystals, our DFT code and VASP agreed within 0.05 eV on a centre and 1 point on a share nine times in ten, but another choice of orbitals often changes a share by 10 to 60% of itself, and typically moves a centre by 0.1 eV, or by 0.3 for an early metal's d and 0.7 for a metal's p."}, "notes": ["Our DFT code projects the states on free atoms' orbitals, made orthogonal by Löwdin's method, and our own script averages over energy, so counts and shares are approximate.", "A shell's centre is the mean energy of the middle 80% of its filled states, over all its element's atoms, and its marks are the means around their 10% and 90% points. Its count includes its share of the bonds, so a formally empty shell has one too.", "Energies are from the valence-band top, and states are counted down to −17 eV. A shell may have gaps between its marks, so its centre is a mean and needn't be a level. Weight in a distant band can pull a mark far out, and the centre too.", "The shares of the highest filled and the lowest empty state are means over any states that are degenerate with them. Those within 0.3 eV can differ, since a flatter band nearby can outweigh that state.", "The rest of the states lies in shells that aren't named, such as most elements' outer s, or in no orbital, as between the atoms. Most metals' empty p shells aren't projected on, so their neighbours' counts and shares take in part of that weight.", "The d shell of Y is wide enough to take in part of the neighbours' states, so its weight in the filled states can be too high.", "These states are calculated without spin–orbit coupling, which would split Se 4p.", "The remaining notes are on the crystal's structure and ground state.", "The gap in r²SCAN is typically 20 to 30% too narrow, by our tests."], "values": {"filled_shells": {"Y 4d": {"electrons_per_atom": 1.8, "centre_eV": null, "lower_mark_eV": null, "upper_mark_eV": -1.1}, "Zr 4d": {"electrons_per_atom": 2.6, "centre_eV": null, "lower_mark_eV": null, "upper_mark_eV": -1.0}, "Se 4p": {"electrons_per_atom": 4.6, "centre_eV": -2.58, "lower_mark_eV": -4.5, "upper_mark_eV": -0.8}}, "shares_within_0.3_eV_of_the_valence_band_top_percent": {"Se 4p": 87, "Zr 4d": 6, "Y 4d": 4, "the rest": 3}, "shares_within_0.3_eV_of_the_conduction_band_bottom_percent": {"Y 4d": 50, "Zr 4d": 31, "Se 4p": 10, "the rest": 10}, "shares_of_the_highest_filled_state_percent": {"Se 4p": 93, "Y 4d": 3, "Zr 4d": 1, "the rest": 3}, "shares_of_the_lowest_empty_state_percent": {"Y 4d": 69, "Zr 4d": 13, "Se 4p": 9, "the rest": 8}}, "structure": {"cell": {"a": 12.2, "b": 8.078, "c": 7.62}, "sites": [["Y", "8d", 0.1802, 0.0042, 0.0191], ["Zr", "4c", 0.4952, 0.25, 0.0792], ["Se", "4c", 0.2081, 0.25, 0.3076], ["Se", "4c", 0.3206, 0.25, 0.8284], ["Se", "4c", 0.4972, 0.25, 0.4495], ["Se", "8d", 0.096, 0.0372, 0.6597]], "relaxed_in": "r²SCAN", "starting_structure": "a guess, made by putting other elements into another crystal's structure, and relaxing or resizing it with learned potentials"}, "ground_state": {"method": "r²SCAN", "program": "our DFT code", "energy_above_hull_meV_per_atom": 42, "magnetic_order": "none"}, "notes_on_the_results": {"notes": ["Part of Y 4d lies far down, among the s bands, which pull its lower mark down to −11.4 eV, and can pull its centre too, which comes out at −3.49 eV, so neither is given as a value.", "Part of Zr 4d lies far down, among the s bands, which pull its lower mark down to −9.0 eV, and can pull its centre too, which comes out at −2.94 eV, so neither is given as a value."]}, "run_times": {"this_property": ["Our DFT code, r²SCAN single point with density of states (32 atoms, 36 k-points, 280-point k-mesh for the density of states): 3.2 min on 16 vCPUs (Intel Xeon)."]}}